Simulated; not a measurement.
{"film": "amorphous In–Ga–Zn oxide (In:Ga:Zn = 1:3:2)", "defect": "an added N₂ molecule", "series": "N₂ molecules in amorphous In–Ga–Zn oxide (In:Ga:Zn = 1:3:2), from site to site", "method": "Plane-wave PAW DFT in our DFT code, at the one k-point (¼, ¼, ¼) and at the film's own fixed lattice. r²SCAN found the structures, with the middle of a smooth cutoff at 330 eV in the searches and then at 540 eV. HSE06, DD-PBE0 and HISS are single points at those structures, at 510 eV. DD-PBE0 has 1/ε∞ = 0.294 of exact exchange, by the film's calculated ε∞, and HISS is a double range-separated hybrid. An even number of electrons was relaxed without spin, and then tested for a lower magnetic state in r²SCAN, but not in the hybrids. \"HSE06, relaxed\" is no single point, but has each structure converged again in HSE06. At each charge DFT relaxed starting structures about the site. Where a first round of those gave a form of the wanted sort, with an even number of electrons, a learned potential proposed more. The lowest form of that sort was taken, which needn't be the lowest in the cell. Where hops were searched, it then settled, step by step, into any lower minimum that it reaches with its charge kept, either over less than 0.2 eV or, if that minimum is no hop away, by a way no higher than its lowest hop. The film wasn't annealed about it. Only whole, neutral N₂ was searched. The first starts lay within about 3.5 Å of the chosen O, and were followed wherever they relaxed to. No dispersion correction was added, which would lower a molecule's energy in the film. Its turning and rattling are treated as harmonic vibrations, which is crude in a wide void. A hop moves the defect by over 1.5 Å, or changes which anions are bonded to each other. It keeps its charge all the way, and in r²SCAN has a barrier back of at least 0.15 eV. Ways on which the charge leaves for a band weren't aimed at, and don't count. A hop may only cross the void that it's in, and leaving that can take several times as much, so the lowest doesn't show how mobile it is. It starts beside its cell's widest void, so the barriers to leaving that are probably higher than those between narrower places. A hop's barrier is r²SCAN's highest saddle over the start, with no zero-point energy or correction for images. Where it has several, those within 0.1 eV of that one were tested too, and some lower ones, as where its prefactor is large. Its rate adds the waiting time over any of them that lengthens the wait by a quarter or more in some method. An untested one may still be the slowest. A rate is along that one way, and counts no time in any minimum but the start. A hop's end may fall further. A single hop may be undone, so these aren't the activation energies of diffusion. Climbing-image nudged elastic bands (NEBs) ran towards the likeliest neighbouring minima. A saddle was sought at each hump, and any that converged was relaxed down both sides, until saddles, or NEBs with no hump, joined the two ends, or a few rounds had run. The lowest hops found are given, with each sort of end in turn. Rates are from harmonic transition-state theory with quantum modes and no thermal expansion, times Skodje and Truhlar's tunnelling factor for a parabolic barrier. A prefactor is one saddle's rate divided by exp(−barrier/kT), so it includes the zero-point energy, which the barrier leaves out. Every method's rate has r²SCAN's prefactor, in which any other mode within 15 cm⁻¹ of zero counts as 15. The modes are the whole cell's, at the lower cutoff. Structures and charges are r²SCAN's. A way that was still unjoined after a few rounds of NEBs was dropped, unless those put it under every joined hop, in which case more were run. In, Ga and Zn count as bonded to O, F or N within 2.65, 2.35 and 2.5 Å, and to Cl within 0.35 more. Two anions are bonded within 2.1 Å, or 2.3 with Cl. A metal's count of O leaves out an added O₂. Its bond to O is broken or made if it passes that length by 0.15 Å on both sides.", "film's_making": "The film is modelled by 8 cubic, periodic and stoichiometric cells of 168 atoms, with no surface and no hydrogen of their own. A learned potential cooled each from a melt, at 10 K/ps from 1,900 to 700 K, at no pressure. r²SCAN relaxed the cells to zero pressure, though a cube keeps a shear stress of about 1 GPa, and aged them: it put a vacancy (neutral, and +2) or a proton at each O, or a hydride beside each metal atom, relaxed, undid that and relaxed again, and kept any form that was over 0.04 eV lower with no O–O or metal–metal bond. A wider search can still find lower ones. A sputtered or ALD film isn't made so, and its structure may differ.", "known_errors": "At 14 sites of seven such defects in two compositions, r²SCAN's search was repeated with about twice the starts and paths. Two, of F and Cl in an O's place, found lower starts and hadn't ended. Of the others' 14 lowest barriers, eight stayed within 0.05 eV, and six fell, by 3 to 23%, so a lower hop is often missed. Converged again in cells four times as large, in r²SCAN at the lower cutoff, 13 barriers moved by 0.06 eV (root mean square; 4% of their mean), and one of them by about 20%. Another, which moves 26 atoms, didn't converge there. At the same structures, 94 r²SCAN barriers, none of them O₂'s, differed in VASP by 0.05 eV (root mean square; 4% of their mean), and the oxide ion's by 9%. Against the RPA at the same structures, 131 barriers of F, Cl, N₂ and the oxide ion differed by 8% in r²SCAN, 4% in HSE06, 5% in DD-PBE0 and 14% in HISS (root mean squares, over their mean of 1.3 eV). These defects' prefactors weren't tested, and nor was the harmonic approximation.", "lab_check": "We know of no measured barrier or rate that is surely this defect's, so these values are unchecked.", "cell": {"atoms": "In12 Ga36 Zn24 O96", "side_Å": 12.92, "film's_density_g/cm³": 5.48}, "site": "cell 4, site 124, an O that was chosen beside its cell's widest void", "charges": [{"charge": "0", "start": {"it_is": "an N₂ molecule", "bonds": ["N–N at 1.094 Å"], "its_anions": [{"atom": "N", "its_metals_(and_how_many_O_each_has)": "none", "Bader_charge_e": -0.05}, {"atom": "N", "its_metals_(and_how_many_O_each_has)": "none", "Bader_charge_e": -0.03}]}, "search": "12 relaxations at neighbouring places, 6 NEBs and 5 saddles, some of which may be the same", "hops": [{"hop": "N₂ moves to another place", "its_move_Å": 5.68, "saddles_on_the_way": 1, "film's_change": {"furthest_move": "N by 6.10 Å", "move_over_0.5_Å": "2 N"}, "saddle": {"its_unstable_mode_moves_most": "N", "bonds": ["N–N at 1.103 Å"], "its_anions": [{"atom": "N", "its_metals_(and_how_many_O_each_has)": "none", "Bader_charge_e": -0.03}, {"atom": "N", "its_metals_(and_how_many_O_each_has)": "none", "Bader_charge_e": -0.11}], "atoms_within_3.5_Å_of_the_moving_N_xyz": "N 0.00 0.00 0.00; N -0.55 -0.84 0.46; O 1.81 -1.53 0.80; Ga -2.46 0.51 -0.02; O -1.69 0.95 -1.63; O -1.61 1.35 1.42; Ga 2.50 0.22 0.78; Ga -0.14 1.11 2.52; Ga 1.15 -2.44 -0.83; O -0.57 -2.28 -1.60; O 1.63 1.38 1.91; O 1.59 -1.14 -2.16; O 2.63 1.02 -0.83; In -0.63 -0.52 -2.83; Ga 1.01 -1.87 2.51; O -0.01 -0.55 3.30; O -3.22 -1.18 -0.23", "imaginary_wavenumber_cm⁻¹": 82}, "end": {"it_is": "an N₂ molecule", "bonds": ["N–N at 1.094 Å"], "its_anions": [{"atom": "N", "its_metals_(and_how_many_O_each_has)": "Zn at 2.40 Å (4 O)", "Bader_charge_e": -0.07}, {"atom": "N", "its_metals_(and_how_many_O_each_has)": "none", "Bader_charge_e": -0.06}]}, "end_over_the_start_eV": {"r²SCAN": 0.84, "HSE06": 0.89, "DD-PBE0": 0.9, "HISS": 0.91, "HSE06, relaxed": 0.89}, "barrier_eV": {"r²SCAN": 2.32, "HSE06": 2.35, "DD-PBE0": 2.33, "HISS": 2.29, "HSE06, relaxed": 2.34}, "barrier's_range_across_methods": {"eV": 0.06, "percent_of_their_mean": 3}, "zero-point_change_eV": 0.06, "rates": {"100 °C": {"prefactor_THz": 0.082, "log10_of_the_rate_per_second": {"r²SCAN": -20.4, "HSE06": -20.8, "DD-PBE0": -20.6, "HISS": -20.0, "HSE06, relaxed": -20.7}, "range_in_decades": 0.8}, "250 °C": {"prefactor_THz": 0.1, "log10_of_the_rate_per_second": {"r²SCAN": -11.3, "HSE06": -11.6, "DD-PBE0": -11.5, "HISS": -11.1, "HSE06, relaxed": -11.6}, "range_in_decades": 0.6}, "400 °C": {"prefactor_THz": 0.12, "log10_of_the_rate_per_second": {"r²SCAN": -6.3, "HSE06": -6.5, "DD-PBE0": -6.4, "HISS": -6.1, "HSE06, relaxed": -6.5}, "range_in_decades": 0.5}}}], "barriers_of_the_other_hops_that_were_found,_in_r²SCAN_at_the_lower_cutoff_eV": [2.43, 2.77, 2.96, 3.02]}], "note_on_the_runs": "A run of rough relaxations has up to four, with the time of all and the steps of the longest.", "run_times": ["rough r²SCAN relaxations of a search, in our DFT code, 3 runs (170 atoms): 866 to 1,279 s each on 4 vCPUs (Intel Xeon).", "rough r²SCAN bands, with their saddles and descents, in our DFT code, 6 runs (170 atoms): 930 to 4,145 s each on 4 vCPUs (AMD EPYC, Intel Xeon).", "r²SCAN saddle search and single point, in our DFT code (170 atoms): 912 s on 8 vCPUs (Intel Xeon).", "single points in HSE06, DD-PBE0, HISS, with the search for lower states, in our DFT code, 2 runs (170 atoms): 42 to 44 s each on one H100.", "HSE06 saddle search and single point, in our DFT code (170 atoms): 34 s on one H100.", "r²SCAN relaxation and single point, in our DFT code (170 atoms): 365 s on 8 vCPUs (AMD EPYC).", "HSE06 relaxation and single point, in our DFT code (170 atoms): 34 s on one H100.", "the whole cell's rough r²SCAN force constants, by finite differences, in our DFT code, 2 runs (170 atoms): 229 to 288 s each on one H100."]}